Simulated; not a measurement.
{"property": "binding of a point defect to a dislocation", "host": "Zr", "host_structure": "hcp", "dislocation": "prismatic ⟨a⟩ edge dislocation", "burgers_vector": "1/3⟨11-20⟩, 3.18 Å long", "line": "[0001]", "glide_plane": "{1-100}", "defect": "Mn in place of Zr", "series": ["Substitutes for Zr, and its vacancy, at the prismatic ⟨a⟩ edge dislocation in Zr, by defect", "Mn in place of Zr at the dislocations of Zr, by dislocation", "Substitutional Mn at the prismatic ⟨a⟩ edge dislocation in hcp elements, by host"], "definition": "The defect's energy in the perfect crystal less that at its best place found at the core, each over the same cell without it, so that a positive value means attraction. The defect is defined by the atoms added and removed, and may take any shape.", "cell": "A periodic cell of 648 atoms, 10.2 Å long along the line, has two straight dislocations of opposite sign. Each lies 25 Å from the nearest other, and the cell was strained to cancel its mean normal stresses across the line, which leaves shear stresses of up to 0.1 GPa. Like dislocations repeat every 43 Å on a glide plane, which makes a split or spread core narrower than a lone one. One dislocation takes the defect.", "method": "Plane-wave PAW DFT in our DFT code, at 0 K, with no vibrations or spin–orbit coupling. Every run has a cutoff of 330 eV (the middle of its fade, and below the program's default for many elements) and Gaussian smearing of 0.25 eV. PBEsol relaxed the structures, at its own lattice. The values in r²SCAN and RPBE are single points on those, scaled to each one's own volume. Each supercell's energy follows our DFT code's search for lower electronic states, magnetic ones included. The reference is a perfect supercell of 256 atoms with the same length along the line. Forces are under 0.02 eV/Å, with the atoms over 13 Å across the line from the defect held, on a 1×1×2 k-mesh that is shifted by a quarter step. Half-shifted meshes of 1×2×5 and 3×3×6 in the two cells, run from the same moments with no new search, change PBEsol's binding by +0.01 eV, which is added to each method's value. They also decide between places within 0.08 eV.", "search": "At the core the learned potential PET-OMat made 47 relaxations, from unlike sites and from random leaps. DFT relaxed 5 structures: the lowest of those and some sites picked for their strain or bonding. The perfect crystal was searched likewise, with 1 in DFT.", "known_errors": "This kind of calculation narrowly missed its check against measurements. r²SCAN gave 9 of 13 bindings within a factor of 1.5 (median error 18%), while H in Al, N in Fe, O in Ta and Ag in Al were 36 to 70% too weak. Differences between like cases had 13 of 16 signs right, but a median error of 53%, where 50% was allowed. That covers only the hosts Al, Fe, Ni, Cu, Ag, Ta and W. In a test with embedded-atom potentials, this cell bound a vacancy 27% more strongly in Mg and 57% more strongly in Zr than a cell over twice as wide. In 5 DFT repeats, a line at least half as long again changed the binding by 0.015 eV (3%) on average. In 11 random cases, a search twice as wide and from another seed changed none by over 0.03 eV (3%). On nine bindings in Al, Cu, Mo and W, eight of them in smaller cells, r²SCAN in VASP differed by 0.012 eV (2%) on average, and by at most 0.035 eV (9%). On 27 in Al, Nb and Ta it differed by 0.029 eV (4%) on average, and most for Fe, whose moments differed too: by 0.12 eV (14%) in Ta, and by 0.23 eV in Nb, where our DFT code found no binding. In 58 tests of r²SCAN, PBEsol and RPBE on small cells, these settings gave forces within 0.5% of those at 600 eV with the default cores.", "binding_energy_eV": {"PBEsol": 0.76, "r²SCAN": -0.13, "RPBE": 0.46}, "agreement": "They disagree on the sign. They span 0.89 eV, or 198% of their mean size.", "by_place": {"about": "PBEsol's binding at each unlike place that it relaxed, on the relaxations' mesh, plus the finer meshes' change of the best place's binding. So the other rows can be 0.1 eV off.", "columns": ["x from the core's middle (Å)", "y", "the clean site's volume (% over the crystal's)", "nearest atoms", "binding (eV)"], "rows": [[0.6, -1.6, -4.2, "7 Zr at 2.48–2.91 Å", 0.76], [-1.7, -1.6, -4.0, "7 Zr at 2.49–2.96 Å", 0.71], [19.2, 2.9, 0.0, "12 Zr at 3.06–3.19 Å", 0.02, "between the dislocations"], [1.1, 1.6, 9.0, "13 Zr at 2.89–3.58 Å", -0.56]]}, "structures_in_PBEsol": {"about": "Of the main states. Atoms are given in Å from the guest, with z along the line, and at the core y normal to {1-100}. The crystal's nearest neighbours are 3.17 Å apart. A Löwdin charge depends on its basis, and suits only a comparison of the two places.", "clean_core": {"atoms_unlike_the_crystal's_by_common_neighbour_analysis_in_5.12_ang_of_line": {"other": 16}}, "at_the_core": {"ang_from_the_core's_middle": 1.7, "side": "the extra half-plane's (compressed)", "clean_site's_Voronoi_volume_percent_over_the_crystal's": -4.2, "nearest_atoms": "7 Zr at 2.48–2.91 Å", "ang_off_its_site": 0.4, "host_atoms_that_moved_over_0.3_bonds": 0, "Lowdin_charge_e": 0.25, "moment_added_to_the_cell_muB": 0.0, "atoms": ["Mn 0.00 0.00 0.00", "Zr -2.45 0.14 0.39", "Zr 2.59 0.15 0.18", "Zr 0.46 -1.42 -2.23", "Zr -1.08 1.31 -2.11", "Zr 0.36 -1.25 2.44", "Zr 0.38 2.76 0.29", "Zr -1.16 -2.66 0.22", "Zr 1.88 -2.77 0.23", "Zr 1.78 1.38 -2.56", "Zr -1.18 1.41 2.93", "Zr -2.60 -1.44 -2.23", "Zr 1.81 1.41 2.98", "Zr -2.62 -1.52 2.88", "Zr -2.95 3.16 0.25", "Zr 3.38 -1.59 -2.31", "Zr 3.31 -1.53 2.76"]}, "in_the_perfect_crystal": {"nearest_atoms": "12 Zr at 3.08–3.12 Å", "ang_off_its_site": 0.0, "host_atoms_that_moved_over_0.3_bonds": 0, "Lowdin_charge_e": 0.61, "moment_added_to_the_cell_muB": 3.9, "guest's_Hirshfeld_moment_muB": 3.45, "atoms": ["Mn 0.00 0.00 0.00", "Zr 1.54 -0.89 2.51", "Zr 0.00 1.78 -2.51", "Zr 1.54 -0.89 -2.51", "Zr 0.00 1.78 2.51", "Zr -1.55 -0.89 -2.51", "Zr -1.55 -0.89 2.51", "Zr 1.58 2.68 0.00", "Zr -3.12 0.03 0.00", "Zr 1.53 -2.72 0.00", "Zr -1.53 -2.72 0.00", "Zr 3.12 0.03 0.00", "Zr -1.59 2.69 0.00", "Zr 3.19 1.84 -2.58", "Zr 3.19 1.84 2.58", "Zr 0.00 -3.69 2.58", "Zr -3.20 1.84 -2.58", "Zr 0.00 -3.69 -2.58", "Zr -3.20 1.85 2.58"]}}, "run_times": ["PBEsol relaxation of the host alone in the dipole's cell, with a search for lower electronic states, in our DFT code (648 atoms): 279 s on one H100.", "a search of a defect's sites and shapes, with the learned potential PET-OMat, 2 runs (256 to 648 atoms): 38 to 113 s each on 16 vCPUs (AMD EPYC).", "PBEsol relaxation of the defect in the dipole's cell, with a search for lower electronic states, in our DFT code, 5 runs (648 atoms): 224 to 353 s each on one H100.", "PBEsol single point of the host alone in the dipole's cell, on a finer mesh, in our DFT code (648 atoms): 34 s on one H100.", "PBEsol single point of the defect in the dipole's cell, on a finer mesh, in our DFT code, 2 runs (648 atoms): 41 to 42 s each on one H100.", "r²SCAN single point of the defect in the dipole's cell, with a search for lower electronic states, in our DFT code (648 atoms): 278 s on one H100.", "r²SCAN single point of the host alone in the dipole's cell, with a search for lower electronic states, in our DFT code (648 atoms): 447 s on one H100.", "RPBE single point of the defect in the dipole's cell, with a search for lower electronic states, in our DFT code (648 atoms): 207 s on one H100.", "RPBE single point of the host alone in the dipole's cell, with a search for lower electronic states, in our DFT code (648 atoms): 210 s on one H100.", "PBEsol relaxation of the host alone in the perfect supercell, with a search for lower electronic states, in our DFT code (256 atoms): 39 s on one H100.", "PBEsol relaxation of the defect in the perfect supercell, with a search for lower electronic states, in our DFT code (256 atoms): 43 s on one H100.", "PBEsol single point of the host alone in the perfect supercell, on a finer mesh, in our DFT code (256 atoms): 26 s on one H100.", "PBEsol single point of the defect in the perfect supercell, on a finer mesh, in our DFT code (256 atoms): 54 s on one H100.", "r²SCAN single point of the defect in the perfect supercell, with a search for lower electronic states, in our DFT code (256 atoms): 43 s on one H100.", "r²SCAN single point of the host alone in the perfect supercell, with a search for lower electronic states, in our DFT code (256 atoms): 64 s on one H100.", "RPBE single point of the defect in the perfect supercell, with a search for lower electronic states, in our DFT code (256 atoms): 34 s on one H100.", "RPBE single point of the host alone in the perfect supercell, with a search for lower electronic states, in our DFT code (256 atoms): 40 s on one H100."]}